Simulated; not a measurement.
{"film": "amorphous In–Ga–Zn oxide (In:Ga:Zn = 4:2:3)", "defect": "one Cl in place of an O", "series": "Cl atoms in place of O in amorphous In–Ga–Zn oxide (In:Ga:Zn = 4:2:3), from site to site", "method": "Plane-wave PAW DFT in our DFT code, at the one k-point (¼, ¼, ¼) and at the film's own fixed lattice. r²SCAN found the structures, with the middle of a smooth cutoff at 330 eV in the searches and then at 540 eV. HSE06, DD-PBE0 and HISS are single points at those structures, at 510 eV. DD-PBE0 has 1/ε∞ = 0.267 of exact exchange, by the film's calculated ε∞, and HISS is a double range-separated hybrid. An even number of electrons was relaxed without spin, and then tested for a lower magnetic state in r²SCAN, but not in the hybrids. \"HSE06, relaxed\" is no single point, but has each structure converged again in HSE06. At each charge DFT relaxed starting structures about the site. Where a first round of those gave a form of the wanted sort, with an even number of electrons, a learned potential proposed more. The lowest form of that sort was taken, which needn't be the lowest in the cell. Where hops were searched, it then settled, step by step, into any lower minimum that it reaches with its charge kept, either over less than 0.2 eV or, if that minimum is no hop away, by a way no higher than its lowest hop. The film wasn't annealed about it. At +1 it's the ion Cl⁻ at the chosen O's site, or within 2.5 Å of it. At −1, r²SCAN searched for a form that traps two further electrons on metals, of which one lies within 4.2 Å of that site or of the ion. Where there is none, or the level (+1/−1) lies over the conduction edge, it's a shallow donor as far as this search shows, and any such trap is at most metastable. Its starts had the ion at or beside its site, so that form and level are for an ion that has had no time to diffuse away. Parting into a neutral vacancy and a distant ion is often lower, and is estimated apart, where both were calculated. That adds the vacancy's formation energy to that of the added ion that is its cell's lowest in r²SCAN, with no interaction or barrier. Charge 0 wasn't searched, since all three traps of one electron that we tested gave it to the band in a larger cell. A hop moves the defect by over 1.5 Å, or changes which anions are bonded to each other. It keeps its charge all the way, and in r²SCAN has a barrier back of at least 0.15 eV. Ways on which the charge leaves for a band weren't aimed at, and don't count. A move of under 2.5 Å counts only if the ion both loses a metal and gains one. Changing places with an O was hardly searched. A hop may only cross the void that it's in, and leaving that can take several times as much, so the lowest doesn't show how mobile it is. Its hops were aimed at places between the film's atoms. Most leave its own site vacant, though an O may move in. Those by way of a second vacancy, which may be far lower, weren't searched. A hop's barrier is r²SCAN's highest saddle over the start, with no zero-point energy or correction for images. Where it has several, those within 0.1 eV of that one were tested too, and some lower ones, as where its prefactor is large. Its rate adds the waiting time over any of them that lengthens the wait by a quarter or more in some method. An untested one may still be the slowest. A rate is along that one way, and counts no time in any minimum but the start. A hop's end may fall further. A single hop may be undone, so these aren't the activation energies of diffusion. Climbing-image nudged elastic bands (NEBs) ran towards the likeliest neighbouring minima. A saddle was sought at each hump, and any that converged was relaxed down both sides, until saddles, or NEBs with no hump, joined the two ends, or a few rounds had run. The lowest hops found are given, with each sort of end in turn. Rates are from harmonic transition-state theory with quantum modes and no thermal expansion, times Skodje and Truhlar's tunnelling factor for a parabolic barrier. A prefactor is one saddle's rate divided by exp(−barrier/kT), so it includes the zero-point energy, which the barrier leaves out. Every method's rate has r²SCAN's prefactor, in which any other mode within 15 cm⁻¹ of zero counts as 15. The modes are the whole cell's, at the lower cutoff. Structures and charges are r²SCAN's. A way that was still unjoined after a few rounds of NEBs was dropped, unless those put it under every joined hop, in which case more were run. In, Ga and Zn count as bonded to O, F or N within 2.65, 2.35 and 2.5 Å, and to Cl within 0.35 more. Two anions are bonded within 2.1 Å, or 2.3 with Cl. A metal's count of O leaves out an added O₂. Its bond to O is broken or made if it passes that length by 0.15 Å on both sides.", "film's_making": "The film is modelled by 6 cubic, periodic and stoichiometric cells of 168 atoms, with no surface and no hydrogen of their own. A learned potential cooled each from a melt, at 10 K/ps from 1,900 to 700 K, at no pressure. 2 more of this film's cells were dropped for beginning to crystallise. r²SCAN relaxed the cells to zero pressure, though a cube keeps a shear stress of about 1 GPa, and aged them: it put a vacancy (neutral, and +2) or a proton at each O, or a hydride beside each metal atom, relaxed, undid that and relaxed again, and kept any form that was over 0.04 eV lower with no O–O or metal–metal bond. A wider search can still find lower ones. A sputtered or ALD film isn't made so, and its structure may differ.", "known_errors": "At 14 sites of seven such defects in two compositions, r²SCAN's search was repeated with about twice the starts and paths. Two, of F and Cl in an O's place, found lower starts and hadn't ended. Of the others' 14 lowest barriers, eight stayed within 0.05 eV, and six fell, by 3 to 23%, so a lower hop is often missed. Converged again in cells four times as large, in r²SCAN at the lower cutoff, 13 barriers moved by 0.06 eV (root mean square; 4% of their mean), and one of them by about 20%. Another, which moves 26 atoms, didn't converge there. At the same structures, 94 r²SCAN barriers, none of them O₂'s, differed in VASP by 0.05 eV (root mean square; 4% of their mean), and the oxide ion's by 9%. Against the RPA at the same structures, 131 barriers of F, Cl, N₂ and the oxide ion differed by 8% in r²SCAN, 4% in HSE06, 5% in DD-PBE0 and 14% in HISS (root mean squares, over their mean of 1.3 eV). These defects' prefactors weren't tested, and nor was the harmonic approximation.", "lab_check": "We know of no measured barrier or rate that is surely this defect's, so these values are unchecked.", "cell": {"atoms": "In32 Ga16 Zn24 O96", "side_Å": 12.96, "film's_density_g/cm³": 6.04}, "site": "cell 4, site 127 (In3Zn), an O that was chosen at random, apart from its cell's others", "charges": [{"charge": "+1", "start": {"it_is": "a chloride ion", "its_anions": [{"atom": "Cl", "its_metals_(and_how_many_O_each_has)": "Zn at 2.30 Å (4 O), In at 2.46 Å (5 O), In at 2.62 Å (5 O), In at 2.71 Å (5 O)", "Bader_charge_e": -0.66}]}, "search": "18 relaxations at neighbouring places, 20 NEBs and 23 saddles, some of which may be the same", "hops": [{"hop": "Cl moves to another place", "its_move_Å": 3.29, "its_metals": {"kept": "In", "lost": "In2Zn", "gained": "GaZn"}, "from_its_site_at_the_start_and_the_end_Å": [0.3, 3.3], "an_O_ends_within_1_Å_of_where_it_was": false, "saddles_on_the_way": 1, "film's_change": {"furthest_move": "Cl by 3.29 Å", "move_over_0.5_Å": "1 Cl, 6 O, 2 Zn, 1 In and 1 Ga", "bonds_broken": "5 In–O, 1 Ga–O and 4 Zn–O", "bonds_made": "6 In–O, 1 Ga–O and 3 Zn–O"}, "saddle": {"its_unstable_mode_moves_most": "Cl", "its_anions": [{"atom": "Cl", "its_metals_(and_how_many_O_each_has)": "In at 2.39 Å (4 O), Zn at 2.66 Å (4 O)", "Bader_charge_e": -0.66}], "atoms_within_3.5_Å_of_the_moving_Cl_xyz": "Cl 0.00 0.00 0.00; In 0.78 -1.86 1.27; Zn 1.15 1.66 -1.74; Ga -2.03 -1.68 -0.91; O 1.47 2.36 0.15; O -1.65 -0.52 -2.34; O -1.30 -2.63 0.62; O -1.98 2.25 0.40; O 2.54 -0.81 1.56; In 2.07 1.21 1.96; Zn -2.20 1.16 1.93; O -0.70 2.10 -2.29; O -3.15 -0.40 -0.27; In -2.55 1.28 -1.43; Zn -0.31 3.28 0.42", "imaginary_wavenumber_cm⁻¹": 52}, "end": {"it_is": "a chloride ion", "its_anions": [{"atom": "Cl", "its_metals_(and_how_many_O_each_has)": "Ga at 2.46 Å (4 O), In at 2.48 Å (4 O), Zn at 2.59 Å (4 O)", "Bader_charge_e": -0.64}]}, "end_over_the_start_eV": {"r²SCAN": 0.85, "HSE06": 0.92, "DD-PBE0": 0.92, "HISS": 0.93, "HSE06, relaxed": 0.92}, "barrier_eV": {"r²SCAN": 1.26, "HSE06": 1.34, "DD-PBE0": 1.34, "HISS": 1.41, "HSE06, relaxed": 1.35}, "barrier's_range_across_methods": {"eV": 0.15, "percent_of_their_mean": 12}, "zero-point_change_eV": 0.0, "rates": {"100 °C": {"prefactor_THz": 1.1, "log10_of_the_rate_per_second": {"r²SCAN": -4.9, "HSE06": -6.1, "DD-PBE0": -6.1, "HISS": -7.0, "HSE06, relaxed": -6.2}, "range_in_decades": 2.1}, "250 °C": {"prefactor_THz": 1.1, "log10_of_the_rate_per_second": {"r²SCAN": -0.1, "HSE06": -0.9, "DD-PBE0": -0.9, "HISS": -1.6, "HSE06, relaxed": -0.9}, "range_in_decades": 1.5}, "400 °C": {"prefactor_THz": 1.1, "log10_of_the_rate_per_second": {"r²SCAN": 2.6, "HSE06": 2.0, "DD-PBE0": 2.0, "HISS": 1.5, "HSE06, relaxed": 2.0}, "range_in_decades": 1.2}}}], "barriers_of_the_other_hops_that_were_found,_in_r²SCAN_at_the_lower_cutoff_eV": [1.4, 3.13], "notes": ["r²SCAN's search also met a minimum 1.65 eV under the start, with the defect 3.8 Å away and 4 of the atoms moved by over 0.5 Å."]}], "note_on_the_runs": "A run of rough relaxations has up to four, with the time of all and the steps of the longest.", "run_times": ["rough r²SCAN relaxations of a search, in our DFT code, 5 runs (168 atoms): 415 to 2,123 s each on 4 vCPUs (AMD EPYC, Intel Xeon).", "rough r²SCAN bands, with their saddles and descents, in our DFT code, 20 runs (168 atoms): 214 to 5,825 s each on 4 vCPUs (AMD EPYC, Intel Xeon).", "r²SCAN saddle search and single point, in our DFT code (168 atoms): 593 s on 8 vCPUs (Intel Xeon).", "single points in HSE06, DD-PBE0, HISS, with the search for lower states, in our DFT code (168 atoms): 714 s on 16 vCPUs (AMD EPYC).", "HSE06 saddle search and single point, in our DFT code (168 atoms): 32 s on one H100.", "r²SCAN relaxation and single point, in our DFT code (168 atoms): 284 s on 8 vCPUs (AMD EPYC).", "single points in HSE06, DD-PBE0, HISS, with the search for lower states, in our DFT code (168 atoms): 44 s on one H100.", "HSE06 relaxation and single point, in our DFT code (168 atoms): 34 s on one H100.", "the whole cell's rough r²SCAN force constants, by finite differences, in our DFT code, 2 runs (168 atoms): 216 to 270 s each on one H100."]}